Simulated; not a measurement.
{"formula": "NiGaAl4", "space_group": "I4_1/amd", "property": "Bader charges", "method": {"name": "r²SCAN, with Bader's analysis of the density", "program": "our DFT code", "known_error": "In our tests on over 100 crystals, our DFT code's and VASP's mean charges of an element differed by 0.01 e in the median, and by about 0.3 e at most, in perchlorates, where our DFT code's match a calculation with all the electrons."}, "notes": ["A Bader charge is not an oxidation state: in a salt it's usually smaller, and in an alloy it also counts how the atoms share the space.", "Our own script averages the atoms' charges, and gives any maximum of the density on a bond between two like atoms of a non-metal or metalloid to those atoms.", "Electrons between the atoms, as in an electride, count as an atom's unless the density has a maximum there."], "values": {"mean_charges_e": {"Ni": -3.79, "Ga": -2.59, "Al": 1.6}, "mean_basin_volumes_Å3": {"Ni": 30.9, "Ga": 30.6, "Al": 9.2}}, "structure": {"origin_choice": 2, "cell": {"a": 5.855, "c": 11.456}, "sites": [["Ni", "4a", 0, 0.75, 0.125], ["Ga", "4b", 0, 0.25, 0.375], ["Al", "16f", 0.2263, 0, 0]], "relaxed_in": "r²SCAN", "starting_structure": "a guess, made by putting other elements into another crystal's structure, and relaxing or resizing it with learned potentials"}, "ground_state": {"method": "r²SCAN", "program": "our DFT code", "energy_above_hull_meV_per_atom": 0, "magnetic_order": "none"}, "run_times": {"this_property": ["Our DFT code, r²SCAN single point with Bader charges (12 atoms, 432 k-points): 23 s on 4 vCPUs (AMD EPYC)."]}}